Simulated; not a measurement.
{"material": "Fm-3m Na₂Te(111) on R-3c LaAlO₃(0001)", "family": "junctions of semiconductors and insulators", "design": {"substrate": "LaAlO3", "film": "Na2Te", "fit": 1}, "method": "One abrupt interface between two stoichiometric slabs in vacuum, at 0 K, with the film strained to the substrate. Indices are on the axes of each space group's standard setting. Each crystal was relaxed beforehand in r²SCAN+rVV10 in VASP. The learned potential PET-MAD ranked its faces and endings, and with D3 chose the arrangement, and but for magnetic metals and some other magnets set the film's thinning and inner displacements and each slab's far face, which DFT holds as they are. r²SCAN+rVV10 in our DFT code (PAW, 480 eV, dipole correction) relaxed up to 6 Å on each side of the interface, and the same atoms of each slab alone, for up to three pairs of endings. The values are those of the pair with the highest work of separation less the cost of its two cuts, which is the potential's less what the bare slabs gain in DFT. Band edges are those of the unstrained bulk crystals in HSE06, plus any spin–orbit shift from r²SCAN in VASP, lined up by the atoms' potentials in each slab's middle, and followed to the interface along any field there.", "check_against_measurements": {"summary": "The valence offsets were compared with published measurements on 103 pairs, whatever face was measured, and the conduction offsets on 40, many of them derived from measured gaps. They were 0.91 and 0.93 eV off (root mean square). Half of the valence offsets were within 0.38 eV, but 19 missed by over 1 eV, and the worst by 3.9 eV. Sorted afterwards, those with a face that is said to be made neutral by a partly filled plane, or with a warning of a field, did no better than predicting no change, and those with a gap of over 6 eV were about 1.2 eV off. The work and the dipole are unchecked. About a fifth of the library was added after this comparison: most of its magnets, ordered alloys and semimetals, every crystal of over 24 atoms, and those with Pr, Nd or a noble gas.", "properties": {"valence offset": {"bar": "missed, with a mean error in a change of 0.92 eV, against a bar of 0.35 and 1.76 for predicting no change", "least_change_taken_as_resolved": "0.95 eV"}, "conduction offset": {"bar": "missed, with a mean error in a change of 0.70 eV, against a bar of 0.35 and 1.42 for predicting no change", "least_change_taken_as_resolved": "0.95 eV"}}}, "known_limit": "Our DFT code often warns that a k-mesh, which is shifted off Γ, lacks the crystal's symmetry. For 107 bulk crystals with that warning, the HSE06 gaps were within 0.1 eV of VASP's. Its effect on the slabs is untested.", "warnings": ["Nothing tests how far the two crystals would react in time, or whether this interface could be grown. Other faces, endings or oxygen contents can give very different values."], "caution": "Some of these results are doubtful; see the notes after them.", "substrate": {"formula": "LaAlO3", "space_group": "R-3c", "lattice_lengths_A": [5.35, 5.35, 13.066], "face": "(0001)", "cells_in_the_ending": 2, "outer_planes_before_relaxing": "LaO₃, Al₂ at 1.1 Å, La₂O₆ at 2.2 Å", "on_the_relaxed_bare_face": "each element's outermost atom lies at a depth of 0.0 Å for O, 0.2 Å for La and 1.4 Å for Al", "hse06_gap_eV": 5.24, "r2scan_rvv10_gap_without_spin_orbit_coupling_eV": 4.34, "spin_orbit_coupling_included": true, "bare_ionisation_energy_eV": 7.07, "bare_electron_affinity_eV": 1.82}, "film": {"formula": "Na2Te", "space_group": "Fm-3m", "lattice_lengths_A": [7.223, 7.223, 7.223], "face": "(111)", "cells_in_the_ending": 1, "outer_planes_before_relaxing": "Na, Te at 1.0 Å, Na at 2.1 Å", "on_the_relaxed_bare_face": "each element's outermost atom lies at a depth of 0.0 Å for Na and 0.7 Å for Te", "note": "The lattice lengths are the unstrained crystal's, and the bare levels the strained film's.", "hse06_gap_eV": 2.72, "r2scan_rvv10_gap_without_spin_orbit_coupling_eV": 2.66, "spin_orbit_coupling_included": true, "bare_ionisation_energy_eV": 4.75, "bare_electron_affinity_eV": 2.03}, "fit": "2 cells of Na₂Te(111) on 2 of LaAlO₃(0001), with [10-1] along [2-1-10], in 49.6 Å² and 120 atoms; the film is strained by +4.7% and +4.7% in the plane and −2.7% along its normal", "values": {"valence_offset_eV": 2.69, "conduction_offset_eV": 0.16, "work_of_separation_J_per_m2": 0.68, "shortest_distance_across_A": 2.2, "interface_dipole_eV": 0.37, "alignment": "staggered (type II), with the lower conduction edge in LaAlO₃ and the higher valence edge in Na₂Te"}, "standard_errors": {}, "definitions": {"valence_offset_eV": "The film's valence edge less the substrate's.", "conduction_offset_eV": "The film's conduction edge less the substrate's.", "work_of_separation_J_per_m2": "The energy to part the interface into two relaxed slabs, with the film still strained.", "shortest_distance_across_A": "The shortest distance between an atom of the substrate and one of the film.", "interface_dipole_eV": "How far joining raises the film's levels against the substrate's, from where a common vacuum level puts them."}, "search": ["the learned potential PET-MAD, with D3's dispersion, relaxed 32 placings, and has a work of separation of 0.76 J/m² for this one", "LaAlO₃(0001) is made neutral by a partly filled outer plane, and ends, before relaxing and in 2 cells of its face, in LaO₃, Al₂ at 1.1 Å, La₂O₆ at 2.2 Å", "Na₂Te ends, before relaxing and in one cell of its face, in Na, Te at 1.0 Å, Na at 2.1 Å"], "other_endings": [], "bonding": "shortest distance across 2.20 Å (Na–O, the film's atom first); contacts within 1.17 times their covalent radii and 0.7 Å of both atoms' shortest: Na–O 4.0 per nm² at 2.20–2.39 Å, Te–La 2.0 per nm² at 3.21 Å", "structure": {"cell_A": [[-2.675, 4.633, 0.0], [-8.024, -4.633, 0.0], [0.0, 0.0, 53.76]], "symbols": "La O O O Al Al La O O O La O O O Al Al La O O O La O O O Al Al La O O O La O O O Al Al La O O O La O O O Al Al La O O O La O O O Al Al La O O O La O O O Al Al La O O O La O O O Al Al La O O O La O O O Al Al O O La O Na Te Na Na Te Na Na Te Na Na Te Na Na Te Na Na Te Na Na Te Na Na Te Na Na Te Na Na Te Na", "substrate_atoms": 90, "positions_from_the_learned_potential_A": [[-5.33, -2.93, 7.09], [-9.3, -0.27, 7.4], [-6.59, -0.94, 7.26], [-5.95, 2.6, 6.83], [-5.38, 3.04, 8.37], [-8.06, -1.29, 8.27], [-10.66, -0.0, 9.25], [-4.15, -2.18, 9.29], [-6.78, -2.53, 9.23], [-7.77, -0.01, 9.51], [-5.39, -0.01, 9.34], [-9.33, -2.22, 9.26], [-4.11, 2.17, 9.23], [-2.52, -0.04, 9.17], [-5.38, -3.07, 10.42], [-2.65, 1.53, 10.23], [-2.63, -1.51, 11.51], [-9.31, 0.68, 11.5], [-6.61, 1.01, 11.52], [-5.56, -1.49, 11.42], [-8.07, -1.58, 11.47], [-3.94, 0.64, 11.41], [-1.3, 0.87, 11.45], [-2.8, 3.09, 11.41], [-8.02, -4.63, 12.53], [-5.36, 0.02, 12.54], [-5.35, -3.09, 13.63], [-1.41, -0.64, 13.63], [-4.09, -0.9, 13.63], [-5.2, 1.54, 13.63], [-2.67, 1.54, 13.63], [-6.76, -0.64, 13.63], [-9.44, -0.9, 13.63], [-7.87, -3.09, 13.63], [-2.67, -1.54, 14.72], [-8.02, -1.54, 14.72], [-2.67, 4.63, 15.81], [-6.61, 2.19, 15.81], [-3.94, 2.45, 15.81], [-2.83, -0.0, 15.81], [-5.35, -0.0, 15.81], [-1.26, 2.19, 15.81], [-6.61, -2.19, 15.81], [-8.17, -0.0, 15.81], [-5.35, -3.09, 16.9], [-2.67, 1.54, 16.9], [-2.67, -1.54, 17.99], [-6.76, -3.73, 17.99], [-1.41, 0.64, 17.99], [-2.52, 3.09, 17.99], [-8.02, -1.54, 17.99], [-4.09, 0.9, 17.99], [-6.76, 0.64, 17.99], [-5.2, -1.54, 17.99], [-0.0, -0.0, 19.07], [-5.35, -0.0, 19.07], [-5.35, -3.09, 20.16], [-3.94, 3.73, 20.16], [-9.29, -0.64, 20.16], [-8.17, -3.09, 20.16], [-2.67, 1.54, 20.16], [-6.61, -0.9, 20.16], [-3.94, -0.64, 20.16], [-5.5, 1.54, 20.16], [-5.33, 3.07, 21.25], [-8.02, -1.55, 21.26], [-7.98, -4.59, 22.3], [-4.08, -2.2, 22.38], [-6.72, -2.41, 22.34], [-7.9, -0.01, 22.39], [-5.39, -0.03, 22.27], [-9.4, -2.24, 22.31], [-4.09, 2.08, 22.26], [-2.47, -0.07, 22.4], [-5.38, -3.08, 23.56], [-2.66, 1.53, 23.39], [-5.32, 3.09, 24.46], [-9.41, 0.67, 24.51], [-6.62, 0.92, 24.6], [-5.53, -1.51, 24.6], [-8.09, -1.52, 24.54], [-3.91, 0.66, 24.49], [-1.25, 1.01, 24.61], [-2.92, 3.12, 24.26], [-2.69, 4.39, 25.48], [-5.33, 0.03, 25.4], [-1.48, -0.69, 26.48], [-4.77, 0.33, 26.97], [-2.69, 1.37, 26.79], [-9.48, -1.17, 26.47], [-10.2, -0.24, 46.93], [-7.52, -1.78, 46.22], [-2.17, 1.3, 45.21], [-7.53, -1.79, 43.09], [-2.18, 1.3, 42.12], [-10.2, -0.24, 41.15], [-2.18, 1.3, 39.03], [-10.2, -0.24, 38.06], [-7.52, -1.79, 37.09], [-10.2, -0.24, 34.97], [-7.53, -1.79, 34.01], [-2.17, 1.31, 33.05], [-7.49, -1.82, 30.96], [-2.1, 1.32, 29.94], [-9.77, -0.32, 28.67], [-4.85, -0.24, 46.93], [-4.84, 2.85, 46.22], [-7.52, 1.3, 45.21], [-4.85, 2.85, 43.09], [-7.53, 1.3, 42.12], [-4.85, -0.24, 41.15], [-7.52, 1.3, 39.03], [-4.85, -0.24, 38.06], [-4.85, 2.84, 37.09], [-4.85, -0.24, 34.97], [-4.85, 2.85, 34.01], [-7.52, 1.3, 33.05], [-4.86, 2.84, 30.81], [-7.55, 1.3, 30.02], [-5.13, -0.37, 29.01]], "relaxed_positions_A": [[-5.33, -2.93, 7.09], [-9.3, -0.27, 7.4], [-6.59, -0.94, 7.26], [-5.95, 2.6, 6.83], [-5.38, 3.04, 8.37], [-8.06, -1.29, 8.27], [-10.66, -0.0, 9.25], [-4.15, -2.18, 9.29], [-6.78, -2.53, 9.23], [-7.77, -0.01, 9.51], [-5.39, -0.01, 9.34], [-9.33, -2.22, 9.26], [-4.11, 2.17, 9.23], [-2.52, -0.04, 9.17], [-5.38, -3.07, 10.42], [-2.65, 1.53, 10.23], [-2.63, -1.51, 11.51], [-9.31, 0.68, 11.5], [-6.61, 1.01, 11.52], [-5.56, -1.49, 11.42], [-8.07, -1.58, 11.47], [-3.94, 0.64, 11.41], [-1.3, 0.87, 11.45], [-2.8, 3.09, 11.41], [-8.02, -4.63, 12.53], [-5.36, 0.02, 12.54], [-5.35, -3.09, 13.63], [-1.41, -0.64, 13.63], [-4.09, -0.9, 13.63], [-5.2, 1.54, 13.63], [-2.67, 1.54, 13.63], [-6.76, -0.64, 13.63], [-9.44, -0.9, 13.63], [-7.87, -3.09, 13.63], [-2.67, -1.54, 14.72], [-8.02, -1.54, 14.72], [-2.67, 4.63, 15.81], [-6.61, 2.19, 15.81], [-3.94, 2.45, 15.81], [-2.83, 0.0, 15.81], [-5.35, 0.0, 15.81], [-1.26, 2.19, 15.81], [-6.61, -2.19, 15.81], [-8.17, 0.0, 15.81], [-5.35, -3.09, 16.9], [-2.67, 1.54, 16.9], [-2.67, -1.54, 17.99], [-6.76, -3.73, 17.99], [-1.41, 0.64, 17.99], [-2.52, 3.09, 17.99], [-8.02, -1.54, 17.99], [-4.09, 0.9, 17.99], [-6.76, 0.64, 17.99], [-5.2, -1.54, 17.99], [0.0, 0.0, 19.07], [-5.35, 0.0, 19.07], [-5.35, -3.09, 20.16], [-3.94, 3.73, 20.16], [-9.29, -0.64, 20.16], [-8.17, -3.09, 20.16], [-2.67, 1.54, 20.16], [-6.61, -0.9, 20.16], [-3.94, -0.64, 20.16], [-5.5, 1.54, 20.16], [-5.34, 3.06, 21.26], [-8.02, -1.55, 21.27], [-7.98, -4.6, 22.32], [-4.08, -2.2, 22.39], [-6.72, -2.42, 22.34], [-7.9, -0.01, 22.4], [-5.38, -0.03, 22.3], [-9.41, -2.24, 22.31], [-4.08, 2.07, 22.26], [-2.46, -0.07, 22.4], [-5.38, -3.08, 23.57], [-2.65, 1.53, 23.4], [-5.32, 3.09, 24.49], [-9.4, 0.67, 24.53], [-6.6, 0.92, 24.6], [-5.53, -1.51, 24.61], [-8.08, -1.53, 24.57], [-3.91, 0.65, 24.5], [-1.24, 1.01, 24.61], [-2.92, 3.12, 24.26], [-2.69, 4.39, 25.49], [-5.32, 0.03, 25.42], [-1.48, -0.7, 26.49], [-4.76, 0.35, 26.98], [-2.69, 1.37, 26.84], [-9.48, -1.18, 26.48], [-10.2, -0.23, 46.98], [-7.52, -1.78, 46.27], [-2.17, 1.31, 45.26], [-7.53, -1.78, 43.14], [-2.18, 1.31, 42.17], [-10.2, -0.24, 41.2], [-2.18, 1.31, 39.08], [-10.2, -0.23, 38.11], [-7.53, -1.78, 37.14], [-10.2, -0.23, 35.02], [-7.53, -1.78, 34.06], [-2.18, 1.32, 33.13], [-7.51, -1.81, 31.0], [-2.11, 1.33, 29.99], [-9.79, -0.31, 28.68], [-4.85, -0.23, 46.98], [-4.85, 2.86, 46.27], [-7.52, 1.31, 45.26], [-4.85, 2.85, 43.14], [-7.53, 1.31, 42.17], [-4.85, -0.24, 41.2], [-7.53, 1.31, 39.08], [-4.85, -0.23, 38.11], [-4.85, 2.85, 37.14], [-4.85, -0.23, 35.02], [-4.85, 2.86, 34.06], [-7.53, 1.31, 33.09], [-4.86, 2.86, 30.88], [-7.56, 1.33, 30.01], [-5.12, -0.35, 29.04]], "largest_force_eV_per_A": 0.017}, "notes_on_the_results": {"warnings": ["LaAlO₃'s bare levels, and so the dipole, are those of its partly filled plane, and may be far from a real surface's. So may the line-up, where the crystals hardly bond.", "The joined cell has rearranged, moving an atom of O in LaAlO₃ by 1.3 Å, and another search could end elsewhere."]}, "run_times": ["structure search with the learned potential PET-MAD and D3 (120 atoms): 352 s on 16 vCPUs (AMD EPYC).", "r²SCAN+rVV10 potentials and edges of a bulk crystal in our DFT code, 2 runs (3 to 10 atoms): 5 to 9 s each on 16 vCPUs (AMD EPYC, Intel Xeon).", "HSE06 band edges of a bulk crystal in our DFT code, 2 runs (3 to 10 atoms): 6 s each on 16 vCPUs (AMD EPYC).", "r²SCAN+rVV10 relaxation of a slab in our DFT code, 3 runs (30 to 120 atoms): 17 to 558 s each on 16 vCPUs (AMD EPYC).", "r²SCAN+rVV10 single point of a slab in our DFT code, 3 runs (30 to 120 atoms): 9 to 66 s each on 16 vCPUs (AMD EPYC)."]}